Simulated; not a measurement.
{"property": "local vibrational modes of a defect", "host": "3C-SiC", "formula": "SiC", "defect": "a vacancy of C paired with an interstitial H", "symbol": "v_C–H_i", "charge": "+3", "space_group_of_the_host": "F-43m", "series": ["Local modes of an interstitial H paired with another defect, in 3C-SiC", "Local modes of v_C–H_i in 3C-SiC, by charge", "Local modes of v_C–H_i(+3) across hosts"], "method": "Every value is calculated by DFT, and not measured, in the plane-wave PAW program VASP 6.6.1, and is in the meta-GGA r²SCAN unless it's under another method's name. The cell has 90 sites, on the lattice of r²SCAN in our DFT code, with one mean-value k-point, a cutoff of 500 eV and the PAW files C_GW_new, H_GW and Si. Its charge has a uniform background, and its forces no correction for that. Each run began with a rough one in PBEsol, from neutral atoms, whose mismatch in charge can set off a BRMIX warning there. The form and spin that it starts from were the lowest at this charge in HSE06, in a search of many sites, shapes and spins in our DFT code, on an earlier build, in which this charge is stable for some Fermi levels. That leaves out states whose carrier spreads into the host's bands. Such a search misses a lower form in about 4% of cases. r²SCAN relaxed that start, and moved the light atom (H#1) by ±0.02 Å along three axes. The other force constants began as the perfect supercell's in r²SCAN, with guessed springs for new bonds. Those that a local mode needs were then calculated, by further moves along it, until at least 95% of it lay along calculated moves. That analysis is by our own code. To compare methods, the screened hybrid HSE06 and the GGAs PBEsol and RPBE were each set to relax the defect in that cell, and to move one light atom there along its stiffest axis. All keep that one lattice. Each method's own would change its values. There is no dispersion term, spin–orbit coupling, temperature or zero-point expansion of the lattice.", "lab_check": "For modes of H, r²SCAN passed a check against 43 measured lines, mostly stretches, in Si, Ge, III–V and II–VI compounds and oxides. Taking the anharmonic fundamental where one is given, it was 3.3% off on average and 12% at worst, and its changes between defects in one host were 15% off, with the right sign in all 61 that were over 3%. Ten of those stretches have only a harmonic value, which was 5% too high on average. With the same anharmonic shifts, HSE06 was about 4% off (mostly too high), PBEsol 6% (mostly too low) and RPBE 3%. Over both H and heavier atoms, 45 isotope shifts were 4.6% off. Most of the measured lines were read in abstracts, reviews and tables, and no mode in a gap of the host's bands was among them.", "known_error": "In 95 defects in oxides, nitrides and other crystals with wide gaps, a cell of about twice this size changed local modes by 0.5% on average and 2.6% at most, but for one that relaxed otherwise. A 2×2×2 k-mesh changed those of about 120 defects by 0.2% on average and 3% at most. Harder PAW files at 950 eV changed 115 defects' modes by 0.5% on average and 7% at most. Moving every atom changed three defects' by at most 0.2%. A mode near a band's edge can count as local in one cell and not in another, and one can be missed if it's weakly localised, above all in a gap, or if it lies mostly on a displaced neighbour. Under 1,000 cm⁻¹ HSE06's values, which come from its forces, are now and then rough. ", "definitions": "A local mode here lies outside the perfect crystal's phonon bands (over 1% above their top, or in a gap and 2.5% clear of them), and has at least 30% of its kinetic energy on the light atoms and their neighbours. The defect's other atoms may have modes of their own, which are given apart, and only where they were calculated and lie over 2% above the bands. The point group is that of the atoms within about 3 Å of the defect, to 0.05 Å. Modes that it makes degenerate are given as one, at their mean, since the cell's shape and its k-points can split them, and can lower the point group too. Wavenumbers are harmonic unless they're called anharmonic, and are for each element's commonest isotope. Whether a mode shows in infrared absorption or Raman scattering isn't calculated. A light atom's force constants and own wavenumbers are with every other atom held, along its three principal axes, and aren't lines of a spectrum. Its quartiles are those of the wavenumbers among which its kinetic energy along that axis is shared once all atoms move. Inside the host's bands these are rough, since they rest mostly on the perfect crystal's force constants, and are no sharp lines. A small v is a vacancy.", "notes": ["In the search the H simply filled the vacancy's site, so this is substitutional H.", "PBEsol has no values, as by our test it relaxed to another structure, or put the unpaired electrons elsewhere."], "structure_in_r²SCAN": {"shape": "One H lies on a 4-fold site of C, with 1 Si at 1.79 Å.", "point_group": "within 0.15 Å of C3v", "atoms_Å": {"H#1": "0.000 0.000 0.000", "Si#2": "-1.004 -1.051 -1.037", "Si#3": "-1.077 1.372 1.389"}, "largest_force_left_eV/Å": 0.007}, "electrons_in_r²SCAN": {"net_spin_μB": 0, "least_gap_within_one_spin_at_the_k_point_eV": 2.2, "energies_of_other_net_spins_above_it_unrelaxed_eV": {"2 μB": 2.21}}, "top_of_the_host's_phonon_bands_in_r²SCAN": "965 cm⁻¹, from the force constants of a perfect cell of 216 sites. Those lack the long-range field of the longest longitudinal optical waves, which may lie higher, or in a gap. Without that field a gap among the optical bands can also close, and a mode in it then isn't listed.", "local_modes": "In r²SCAN none was found about H#1, whose motion is shared among the host's own modes, or only weakly localised.", "light_atoms_in_r²SCAN": [{"atom": "H#1", "neighbours_Å": {"Si#2": 1.786, "Si#3": 2.23}, "angle_between_them_°": 117, "principal_axes": [{"axis": "-0.63 -0.52 -0.57", "force_constant_eV/Å²": 2.68, "own_wavenumber_cm⁻¹": 850, "quartiles_cm⁻¹": [680, 920, 930]}, {"axis": "0.10 -0.79 0.60", "force_constant_eV/Å²": 1.68, "own_wavenumber_cm⁻¹": 672, "quartiles_cm⁻¹": [630, 630, 750]}, {"axis": "-0.77 0.33 0.55", "force_constant_eV/Å²": 1.44, "own_wavenumber_cm⁻¹": 623, "quartiles_cm⁻¹": [560, 610, 610]}], "harmonic_zero_point_energy_saved_by_D_meV": 38}], "own_wavenumber_of_H#1_along_its_stiffest_axis": {"by_method_cm⁻¹": {"r²SCAN": 850, "HSE06": 875, "RPBE": 740}, "methods'_range_as_%_of_their_mean": 16.4}, "bonds_by_method_Å": {"H#1–Si#2": {"r²SCAN": 1.786, "HSE06": 1.789, "RPBE": 1.835}}, "host_crystal": {"primitive_cell_Å": ["2.1783 -2.1783 0.0000", "-2.1783 0.0000 -2.1783", "2.1783 2.1783 0.0000"], "supercell_matrices": {"90 sites": [[1, 2, 4], [-1, 3, 1], [-4, -3, -2]]}}, "run_times": ["r²SCAN relaxation, force constants and local modes, in VASP, in the small cell (90 atoms): 870 s on 16 vCPUs (AMD EPYC).", "HSE06 relaxation and displacements, in VASP, in the small cell (90 atoms): 884 s on 16 vCPUs (AMD EPYC).", "PBEsol relaxation and displacements, in VASP, in the small cell (90 atoms): 470 s on 16 vCPUs (Intel Xeon).", "RPBE relaxation and displacements, in VASP, in the small cell (90 atoms): 149 s on 16 vCPUs (AMD EPYC).", "r²SCAN single point at another spin, in VASP, in the small cell (90 atoms): 85 s on 16 vCPUs (Intel Xeon)."]}